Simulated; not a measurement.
{"series": "Ordered monolayers: R = 1H,1H,2H,2H-perfluorohexyl; bare Ta(110); 3.72 molecules per nm²", "what_changes": "the head", "about": "These values are gathered from the members' own records, and the series may have further members that aren't given here. A pair of members is compared in the methods that have both. The methods disagree on it if two put it in opposite orders, each by more than any stated margin, and it's otherwise too close to tell if one is within that margin. Signs are counted likewise. A percentage is null where the mean size is within the margin. Agreement between methods doesn't show that they're right.", "quantities": [{"quantity": "the energy of the equation, per molecule, in eV", "methods_and_checks": ["Plane-wave PAW DFT in VASP 6.6.1, at 0 K with no vibrations. rev-vdW-DF2 relaxed the structures, and r²SCAN+rVV10, optB88-vdW and BEEF-vdW are single points on those. These calculations missed our marks against measured monolayers, as their changes of work function are off by 69 to 87%, mostly too negative, and their energies are unchecked. A second, harder search of 55 random layers found a packing over 0.1 eV lower for 3 of them, by up to 0.3 eV (16%). It moved their changes of work function, which depend strongly on the packing, by about 0.14 eV (12%) on average, and by up to 1.6 eV."], "members": [{"member": "R–COOH → RCOO* + ½ H₂", "note": "A carboxylate has bent over, and binds through its carbon too, with two single C–O bonds. Its dipole is unlike the upright form's.", "rev-vdW-DF2": -3.87, "r²SCAN+rVV10": -4.34, "optB88-vdW": -4.14, "BEEF-vdW": -3.5}, {"member": "R–PO(OH)₂ → RPO₃H* + ½ H₂", "rev-vdW-DF2": -3.4, "r²SCAN+rVV10": -3.8, "optB88-vdW": -3.8, "BEEF-vdW": -3.16}, {"member": "R–SH → RS* + ½ H₂", "rev-vdW-DF2": -3.18, "r²SCAN+rVV10": -3.63, "optB88-vdW": -3.38, "BEEF-vdW": -2.94}], "agreement": {"margin": 0.1, "all methods": {"on_each_member's_sign": {"agree": 3, "disagree": 0}, "on_each_pair's_order": {"agree": 3, "disagree": 0}}, "r²SCAN+rVV10 against rev-vdW-DF2": {"on_each_member's_sign": {"agree": 3, "disagree": 0}, "on_each_pair's_order": {"agree": 3, "disagree": 0}, "mean_difference": -0.44, "mean_absolute_difference_as_percent_of_the_mean_size": 12.6, "mean_absolute_difference_in_changes_between_members_as_percent_of_their_mean_size": 10.1}, "optB88-vdW against rev-vdW-DF2": {"on_each_member's_sign": {"agree": 3, "disagree": 0}, "on_each_pair's_order": {"agree": 3, "disagree": 0}, "mean_difference": -0.29, "mean_absolute_difference_as_percent_of_the_mean_size": 8.3, "mean_absolute_difference_in_changes_between_members_as_percent_of_their_mean_size": 29.0}, "BEEF-vdW against rev-vdW-DF2": {"on_each_member's_sign": {"agree": 3, "disagree": 0}, "on_each_pair's_order": {"agree": 3, "disagree": 0}, "mean_difference": 0.283, "mean_absolute_difference_as_percent_of_the_mean_size": 8.1, "mean_absolute_difference_in_changes_between_members_as_percent_of_their_mean_size": 18.8}}}, {"quantity": "the change of work function, in eV", "methods_and_checks": ["Plane-wave PAW DFT in VASP 6.6.1, at 0 K with no vibrations. rev-vdW-DF2 relaxed the structures, and r²SCAN+rVV10, optB88-vdW and BEEF-vdW are single points on those. These calculations missed our marks against measured monolayers, as their changes of work function are off by 69 to 87%, mostly too negative, and their energies are unchecked. A second, harder search of 55 random layers found a packing over 0.1 eV lower for 3 of them, by up to 0.3 eV (16%). It moved their changes of work function, which depend strongly on the packing, by about 0.14 eV (12%) on average, and by up to 1.6 eV."], "members": [{"member": "R–COOH → RCOO* + ½ H₂", "note": "A carboxylate has bent over, and binds through its carbon too, with two single C–O bonds. Its dipole is unlike the upright form's.", "rev-vdW-DF2": 0.62, "r²SCAN+rVV10": 0.48, "optB88-vdW": 0.69, "BEEF-vdW": 0.74}, {"member": "R–PO(OH)₂ → RPO₃H* + ½ H₂", "rev-vdW-DF2": -0.38, "r²SCAN+rVV10": -0.57, "optB88-vdW": -0.35, "BEEF-vdW": -0.29}, {"member": "R–SH → RS* + ½ H₂", "rev-vdW-DF2": -0.47, "r²SCAN+rVV10": -0.62, "optB88-vdW": -0.43, "BEEF-vdW": -0.38}], "agreement": {"margin": 0.3, "all methods": {"on_each_member's_sign": {"agree": 2, "disagree": 0, "too_close_to_tell": 1}, "on_each_pair's_order": {"agree": 2, "disagree": 0, "too_close_to_tell": 1}}, "r²SCAN+rVV10 against rev-vdW-DF2": {"on_each_member's_sign": {"agree": 3, "disagree": 0}, "on_each_pair's_order": {"agree": 2, "disagree": 0, "too_close_to_tell": 1}, "mean_difference": -0.16, "mean_absolute_difference_as_percent_of_the_mean_size": 32.7, "mean_absolute_difference_in_changes_between_members_as_percent_of_their_mean_size": 4.6}, "optB88-vdW against rev-vdW-DF2": {"on_each_member's_sign": {"agree": 3, "disagree": 0}, "on_each_pair's_order": {"agree": 2, "disagree": 0, "too_close_to_tell": 1}, "mean_difference": 0.0467, "mean_absolute_difference_as_percent_of_the_mean_size": 9.5, "mean_absolute_difference_in_changes_between_members_as_percent_of_their_mean_size": 3.7}, "BEEF-vdW against rev-vdW-DF2": {"on_each_member's_sign": {"agree": 2, "disagree": 0, "too_close_to_tell": 1}, "on_each_pair's_order": {"agree": 2, "disagree": 0, "too_close_to_tell": 1}, "mean_difference": 0.1, "mean_absolute_difference_as_percent_of_the_mean_size": 20.4, "mean_absolute_difference_in_changes_between_members_as_percent_of_their_mean_size": 2.8}}}]}